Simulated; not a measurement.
{"subject": "Diffusion of the Sc vacancy along the coincidence interface of Al3Sc(111) with Ti(0001)", "series": ["Vacancies, alone or with a guest, diffusing along the coincidence interface of Al3Sc(111) with Ti(0001), in which the moving element changes", "Diffusion of the Sc vacancy along interfaces of Al3Sc (L12), in which the liner or cap changes"], "method": "Plane-wave PAW r²SCAN, at a cutoff of 360 eV, with no spin–orbit coupling, zero-point energy, tunnelling or entropy. The periodic cell has 120 sites and one defect, 10.0 Å from its images. Its size is fixed, as are the atoms at its second interface, 14.2 Å away through the Al3Sc and 9.4 Å on the other side. The perfect crystal's cell has 108 sites, and meshes that are about as dense. A learned potential proposed the defect's forms and the hops between them, some of several atoms at once, from 4.5 Å into the Al3Sc, where heights are negative, to 1.0 Å beyond the interface. An optimiser of ours then relaxed on r²SCAN's forces the forms that might be lowest, and the forms and saddles of the lowest routes, aiming at 0.03 eV/Å, on 4 k-points and with a Gaussian smearing of 0.25 eV. Those runs had no spin. Each relaxed hop was traced from end to end, in steps that move no atom by more than about 1 Å, so a short one may have no points but its ends and its top. No frequencies were calculated. Each energy is a single point on 27 k-points, with a search for lower electronic states, extrapolated from a smearing of 0.15 eV. There the program solves a few k-points and interpolates to the rest, and the search's trials take a coarser mesh. The other methods are such single points on r²SCAN's deciding structures, on 27 k-points, scaled to their own volume of Al3Sc: PBEsol (330 eV, lengths × 0.9961) and RPBE (330 eV, lengths × 1.0128). Lengths, charges and moments are r²SCAN's. A route is a chain of hops that carries the defect on without end, at least partly along the named direction, and its migration barrier is its highest point over that defect's lowest form. Either element could hop into the vacancy, making antisites near it (up to three in the search's starts), so the defect is any such group that lacks one Sc atom, and it travels whole. Routes that need a second vacancy are left out. The clean interface has the crystal's composition, and a strongly bound defect may mean that a real one doesn't. Each migration barrier counts from the lowest state in its own cell, so where the interface binds the mover it can have a higher one than the crystal and still carry more.", "known_errors": "In random cases without a gap, a second search, twice as hard and on another potential, changed the easiest direction's value by 0.03 eV on average (2% of the mean value), and by over 0.1 eV in 4 of 32, and the other direction's by 0.02 eV on average (1% of the mean value), and by over 0.1 eV in 3 of 32. In tests, mostly of metals' grain boundaries, a new search in a cell of about twice the area changed the easiest direction's value by 0.15 eV on average (8% of the mean value), and by over 0.1 eV in 7 of 12, and the other direction's by 0.13 eV on average (6% of the mean value), and by over 0.1 eV in 3 of 11. One ordered boundary or interface at 0 K isn't a real one, which is more disordered and has many routes. ", "lab_check": "This sort missed its lab check, of activation energies along wires' interfaces. Differences between liners or caps were off by 0.39 eV, or 128% of their measured size. Real liners and caps are often amorphous, and ours are crystals.", "clean_interface": {"method": "r²SCAN", "surface_cells_of_wire_and_partner": [1, 4], "angle_between_their_shortest_lattice_vectors_deg": 0.0, "wire_strain_percent": 0, "partner_principal_strains_percent": [-1.6, -1.6], "wire_thickness_A": 14.2, "partner_thickness_A": 9.5, "wire_atoms_in_a_full_layer": 12, "wire_atoms_added_at_the_interface": 0, "wires_outer_layers": [{"atoms": 12, "spacing_from_the_partners_first_layer_A": 2.37}], "pairs_across_the_interface": {"Al-Ti": {"shortest_A": 2.79, "within_3.37_A": {"pairs_per_nm2": 31.1, "mean_A": 2.86}}, "Sc-Ti": {"shortest_A": 3.02, "within_3.96_A": {"pairs_per_nm2": 10.4, "mean_A": 3.02}}}, "work_of_separation_J_m2": 3.39, "work_of_parting_one_layer_within_the_wire_J_m2": 2.6, "found_by": "learned potentials' searches over translations and the number of the wire's formula units, with the lowest forms relaxed in r²SCAN. The orientation and termination were chosen, and the interface was kept sharp."}, "in_the_perfect_crystal": [{"defect": "the Sc vacancy", "searched": {"PET-MAD": {"starts": 95, "forms": 62, "paths": 66}, "r²SCAN": {"forms": 9, "paths": 3}}, "forms": [{"form": "A", "emptiest_Sc_site_before_it_was_emptied": {"neighbours_A": {"Al": [2.89, 2.89, 2.89, 2.89, 2.89, 2.89, 2.89, 2.89, 2.89, 2.89, 2.89, 2.89]}, "next_atom_beyond_those_A": 4.09, "Voronoi_volume_A3": 17.1}, "nearest_atom_to_that_site_now_A": 2.82, "over_the_lowest_form_eV": {"r²SCAN": 0.0}}, {"form": "B", "antisites": ["Al on Sc, 2.9 Å from the empty site"], "element_of_the_empty_site": "Al", "emptiest_Al_site_before_it_was_emptied": {"neighbours_A": {"Al": [2.89, 2.89, 2.89, 2.89, 2.89, 2.89, 2.89, 2.89], "Sc": [2.89, 2.89, 2.89, 2.89]}, "next_atom_beyond_those_A": 4.09, "Voronoi_volume_A3": 17.1}, "nearest_atom_to_that_site_now_A": 2.63, "over_the_lowest_form_eV": {"r²SCAN": 1.62}}, {"form": "C", "antisites": ["Al on Sc, 5.0 Å from the empty site"], "element_of_the_empty_site": "Al", "emptiest_Al_site_before_it_was_emptied": {"neighbours_A": {"Al": [2.89, 2.89, 2.89, 2.89, 2.89, 2.89, 2.89, 2.89], "Sc": [2.89, 2.89, 2.89, 2.89]}, "next_atom_beyond_those_A": 4.09, "Voronoi_volume_A3": 17.1}, "nearest_atom_to_that_site_now_A": 2.86, "over_the_lowest_form_eV": {"r²SCAN": 1.8}}, {"form": "D", "antisites": ["Al on Sc, 4.1 Å from the empty site", "Sc on Al, 2.9 Å from the empty site"], "element_of_the_empty_site": "Sc", "emptiest_Sc_site_before_it_was_emptied": {"neighbours_A": {"Al": [2.89, 2.89, 2.89, 2.89, 2.89, 2.89, 2.89, 2.89, 2.89, 2.89, 2.89, 2.89]}, "next_atom_beyond_those_A": 4.09, "Voronoi_volume_A3": 17.1}, "nearest_atom_to_that_site_now_A": 2.64, "over_the_lowest_form_eV": {"r²SCAN": 2.86}}, {"form": "E", "antisites": ["Al on Sc, 4.1 Å from the empty site", "Sc on Al, 5.0 Å from the empty site"], "element_of_the_empty_site": "Sc", "emptiest_Sc_site_before_it_was_emptied": {"neighbours_A": {"Al": [2.89, 2.89, 2.89, 2.89, 2.89, 2.89, 2.89, 2.89, 2.89, 2.89, 2.89, 2.89]}, "next_atom_beyond_those_A": 4.09, "Voronoi_volume_A3": 17.1}, "nearest_atom_to_that_site_now_A": 2.8, "over_the_lowest_form_eV": {"r²SCAN": 2.98}}, {"form": "F", "antisites": ["Al on Sc, 5.8 Å from the empty site", "Sc on Al, 2.9 Å from the empty site"], "element_of_the_empty_site": "Sc", "emptiest_Sc_site_before_it_was_emptied": {"neighbours_A": {"Al": [2.89, 2.89, 2.89, 2.89, 2.89, 2.89, 2.89, 2.89, 2.89, 2.89, 2.89, 2.89]}, "next_atom_beyond_those_A": 4.09, "Voronoi_volume_A3": 17.1}, "nearest_atom_to_that_site_now_A": 2.76, "over_the_lowest_form_eV": {"r²SCAN": 3.02}}, {"form": "G", "antisites": ["Al on Sc, 5.8 Å from the empty site", "Sc on Al, 5.0 Å from the empty site"], "element_of_the_empty_site": "Sc", "emptiest_Sc_site_before_it_was_emptied": {"neighbours_A": {"Al": [2.89, 2.89, 2.89, 2.89, 2.89, 2.89, 2.89, 2.89, 2.89, 2.89, 2.89, 2.89]}, "next_atom_beyond_those_A": 4.09, "Voronoi_volume_A3": 17.1}, "nearest_atom_to_that_site_now_A": 2.8, "over_the_lowest_form_eV": {"r²SCAN": 3.03}}, {"form": "H", "antisites": ["Al on Sc, 4.1 Å from the empty site", "Sc on Al, 2.9 Å from the empty site"], "element_of_the_empty_site": "Sc", "emptiest_Sc_site_before_it_was_emptied": {"neighbours_A": {"Al": [2.89, 2.89, 2.89, 2.89, 2.89, 2.89, 2.89, 2.89, 2.89, 2.89, 2.89, 2.89]}, "next_atom_beyond_those_A": 4.09, "Voronoi_volume_A3": 17.1}, "nearest_atom_to_that_site_now_A": 2.55, "over_the_lowest_form_eV": {"r²SCAN": 3.15}}, {"form": "I", "antisites": ["Al on Sc, 2.9 Å from the empty site", "Al on Sc, 2.9 Å from the empty site", "Sc on Al, 4.1 Å from the empty site"], "element_of_the_empty_site": "Al", "emptiest_Al_site_before_it_was_emptied": {"neighbours_A": {"Al": [2.89, 2.89, 2.89, 2.89, 2.89, 2.89, 2.89, 2.89], "Sc": [2.89, 2.89, 2.89, 2.89]}, "next_atom_beyond_those_A": 4.09, "Voronoi_volume_A3": 17.1}, "nearest_atom_to_that_site_now_A": 2.54, "over_the_lowest_form_eV": {"r²SCAN": 3.81}}], "main_hops": [{"hop": 1, "between_forms": ["A", "B"], "atoms_that_move_A": [["Al", 2.56]], "Al_at_the_top": {"neighbours_A": {"Al": [2.62, 2.62, 2.62, 2.62, 2.92, 2.92]}, "next_atom_beyond_those_A": 3.34, "Voronoi_volume_A3": 20.1, "Bader_charge_e": -0.18}, "top_over_its_two_ends_eV": {"r²SCAN": [1.68, 0.07]}, "top_over_the_lowest_form_eV": {"r²SCAN": 1.68}}, {"hop": 2, "between_forms": ["D", "B"], "atoms_that_move_A": [["Sc", 2.65]], "Sc_at_the_top": {"neighbours_A": {"Al": [2.69, 2.69, 2.72, 2.72, 2.99, 3.11, 3.22], "Sc": [3.3]}, "next_atom_beyond_those_A": 3.64, "Voronoi_volume_A3": 21.7, "Bader_charge_e": 1.27}, "top_over_its_two_ends_eV": {"r²SCAN": [0.47, 1.71]}, "top_over_the_lowest_form_eV": {"r²SCAN": 3.32}}, {"hop": 3, "between_forms": ["I", "D"], "atoms_that_move_A": [["Al", 2.39]], "Al_at_the_top": {"neighbours_A": {"Al": [2.61, 2.61, 2.64, 2.64, 2.93, 3.19], "Sc": [2.89]}, "next_atom_beyond_those_A": 3.32, "Voronoi_volume_A3": 20.2, "Bader_charge_e": -0.13}, "top_over_its_two_ends_eV": {"r²SCAN": [0.07, 1.02]}, "top_over_the_lowest_form_eV": {"r²SCAN": 3.87}}], "lowest_route_in_any_direction": {"hops_in_a_repeat": 6, "repeat_A": 4.09, "highest_hop": 3, "migration_barrier_eV": {"r²SCAN": 3.87, "PBEsol": 3.52, "RPBE": 3.23}}}], "at_the_interface": [{"defect": "the Sc vacancy", "searched": {"PET-MAD": {"starts": 786, "forms": 252, "paths": 1470}, "r²SCAN": {"forms": 21, "paths": 18, "further_tops_looked_at": 3}}, "forms": [{"form": "A", "emptiest_Sc_site_before_it_was_emptied": {"height_A": -1.27, "neighbours_A": {"Al": [2.84, 2.84, 2.84, 2.89, 2.89, 2.89, 2.89, 2.89, 2.89], "Ti": [3.02, 3.02, 3.02]}, "next_atom_beyond_those_A": 4.06, "Voronoi_volume_A3": 17.4}, "nearest_atom_to_that_site_now_A": 2.71, "over_the_lowest_form_eV": {"r²SCAN": 0.0}}, {"form": "B", "emptiest_Sc_site_before_it_was_emptied": {"height_A": -3.58, "neighbours_A": {"Al": [2.89, 2.89, 2.89, 2.89, 2.89, 2.89, 2.89, 2.89, 2.89, 2.97, 2.97, 2.97]}, "next_atom_beyond_those_A": 4.06, "Voronoi_volume_A3": 17.5}, "nearest_atom_to_that_site_now_A": 2.81, "over_the_lowest_form_eV": {"r²SCAN": 0.23}}, {"form": "C", "antisites": ["Al on Sc, 2.8 Å from the empty site"], "element_of_the_empty_site": "Al", "emptiest_Al_site_before_it_was_emptied": {"height_A": -3.56, "neighbours_A": {"Sc": [2.84, 2.88, 2.89, 2.89], "Al": [2.85, 2.85, 2.9, 2.9, 2.92, 2.92, 2.93, 2.93]}, "next_atom_beyond_those_A": 4.05, "Voronoi_volume_A3": 17.1}, "nearest_atom_to_that_site_now_A": 2.8, "over_the_lowest_form_eV": {"r²SCAN": 0.33}}, {"form": "D", "antisites": ["Al on Sc, 2.8 Å from the empty site"], "element_of_the_empty_site": "Al", "emptiest_Al_site_before_it_was_emptied": {"height_A": -3.56, "neighbours_A": {"Sc": [2.84, 2.88, 2.89, 2.89], "Al": [2.85, 2.85, 2.9, 2.9, 2.92, 2.92, 2.93, 2.93]}, "next_atom_beyond_those_A": 4.05, "Voronoi_volume_A3": 17.1}, "nearest_atom_to_that_site_now_A": 2.8, "over_the_lowest_form_eV": {"r²SCAN": 0.33}}, {"form": "E", "antisites": ["Al on Sc, 5.0 Å from the empty site"], "element_of_the_empty_site": "Al", "emptiest_Al_site_before_it_was_emptied": {"height_A": -3.56, "neighbours_A": {"Sc": [2.84, 2.88, 2.89, 2.89], "Al": [2.85, 2.85, 2.9, 2.9, 2.92, 2.92, 2.93, 2.93]}, "next_atom_beyond_those_A": 4.05, "Voronoi_volume_A3": 17.1}, "nearest_atom_to_that_site_now_A": 2.76, "over_the_lowest_form_eV": {"r²SCAN": 0.49}}, {"form": "F", "antisites": ["Al on Sc, 2.9 Å from the empty site"], "element_of_the_empty_site": "Al", "emptiest_Al_site_before_it_was_emptied": {"height_A": -1.16, "neighbours_A": {"Ti": [2.79, 2.9, 2.9], "Al": [2.8, 2.8, 2.9, 2.9, 2.98, 2.98], "Sc": [2.89, 2.89, 2.97]}, "next_atom_beyond_those_A": 4.05, "Voronoi_volume_A3": 17.1}, "nearest_atom_to_that_site_now_A": 2.72, "over_the_lowest_form_eV": {"r²SCAN": 0.77}}, {"form": "G", "antisites": ["Al on Sc, 5.8 Å from the empty site", "Sc on Al, 2.9 Å from the empty site"], "element_of_the_empty_site": "Sc", "emptiest_Sc_site_before_it_was_emptied": {"height_A": -1.27, "neighbours_A": {"Al": [2.84, 2.84, 2.84, 2.89, 2.89, 2.89, 2.89, 2.89, 2.89], "Ti": [3.02, 3.02, 3.02]}, "next_atom_beyond_those_A": 4.06, "Voronoi_volume_A3": 17.4}, "nearest_atom_to_that_site_now_A": 2.64, "over_the_lowest_form_eV": {"r²SCAN": 1.61}}, {"form": "H", "antisites": ["Al on Sc, 5.8 Å from the empty site", "Sc on Al, 5.0 Å from the empty site"], "element_of_the_empty_site": "Sc", "emptiest_Sc_site_before_it_was_emptied": {"height_A": -1.27, "neighbours_A": {"Al": [2.84, 2.84, 2.84, 2.89, 2.89, 2.89, 2.89, 2.89, 2.89], "Ti": [3.02, 3.02, 3.02]}, "next_atom_beyond_those_A": 4.06, "Voronoi_volume_A3": 17.4}, "nearest_atom_to_that_site_now_A": 2.71, "over_the_lowest_form_eV": {"r²SCAN": 1.62}}, {"form": "I", "antisites": ["Al on Sc, 2.9 Å from the empty site", "Al on Sc, 5.0 Å from the empty site", "Sc on Al, 2.8 Å from the empty site"], "element_of_the_empty_site": "Al", "emptiest_Al_site_before_it_was_emptied": {"height_A": -1.16, "neighbours_A": {"Ti": [2.79, 2.9, 2.9], "Al": [2.8, 2.8, 2.9, 2.9, 2.98, 2.98], "Sc": [2.89, 2.89, 2.97]}, "next_atom_beyond_those_A": 4.05, "Voronoi_volume_A3": 17.1}, "nearest_atom_to_that_site_now_A": 2.45, "over_the_lowest_form_eV": {"r²SCAN": 2.01}}, {"form": "J", "antisites": ["Al on Sc, 2.9 Å from the empty site", "Al on Sc, 5.0 Å from the empty site", "Sc on Al, 2.8 Å from the empty site"], "element_of_the_empty_site": "Al", "emptiest_Al_site_before_it_was_emptied": {"height_A": -1.16, "neighbours_A": {"Ti": [2.79, 2.9, 2.9], "Al": [2.8, 2.8, 2.9, 2.9, 2.98, 2.98], "Sc": [2.89, 2.89, 2.97]}, "next_atom_beyond_those_A": 4.05, "Voronoi_volume_A3": 17.1}, "nearest_atom_to_that_site_now_A": 2.45, "over_the_lowest_form_eV": {"r²SCAN": 2.01}}, {"form": "K", "antisites": ["Al on Sc, 2.9 Å from the empty site", "Al on Sc, 5.0 Å from the empty site", "Sc on Al, 2.8 Å from the empty site"], "element_of_the_empty_site": "Al", "emptiest_Al_site_before_it_was_emptied": {"height_A": -1.16, "neighbours_A": {"Ti": [2.79, 2.9, 2.9], "Al": [2.8, 2.8, 2.9, 2.9, 2.98, 2.98], "Sc": [2.89, 2.89, 2.97]}, "next_atom_beyond_those_A": 4.05, "Voronoi_volume_A3": 17.1}, "nearest_atom_to_that_site_now_A": 2.58, "over_the_lowest_form_eV": {"r²SCAN": 2.12}}], "main_hops": [{"hop": 1, "between_forms": ["I", "G"], "atoms_that_move_A": [["Al", 2.78]], "Al_at_the_top": {"height_A": -1.05, "neighbours_A": {"Al": [2.49, 2.77, 3.03], "Ti": [2.76, 2.87, 2.9], "Sc": [2.77, 3.18]}, "next_atom_beyond_those_A": 3.46, "Voronoi_volume_A3": 21.0}, "top_over_its_two_ends_eV": {"r²SCAN": [0.16, 0.55]}, "top_over_the_lowest_form_eV": {"r²SCAN": 2.17}}, {"hop": 2, "between_forms": ["K", "H"], "atoms_that_move_A": [["Al", 2.74]], "Al_at_the_top": {"height_A": -1.09, "neighbours_A": {"Al": [2.59, 2.68, 2.79, 2.88, 3.26], "Ti": [2.68, 2.79, 3.07, 3.29]}, "next_atom_beyond_those_A": 3.37, "Voronoi_volume_A3": 19.8}, "top_over_its_two_ends_eV": {"r²SCAN": [0.1, 0.61]}, "top_over_the_lowest_form_eV": {"r²SCAN": 2.23}}, {"hop": 3, "between_forms": ["I", "H"], "atoms_that_move_A": [["Al", 2.8], ["Sc", 2.44]], "Al_at_the_top": {"height_A": -1.06, "neighbours_A": {"Al": [2.61, 2.73, 2.75, 2.87, 3.09], "Ti": [2.7, 2.77, 3.14, 3.26], "Sc": [3.18]}, "next_atom_beyond_those_A": 3.34, "Voronoi_volume_A3": 18.3}, "top_over_its_two_ends_eV": {"r²SCAN": [0.22, 0.61]}, "top_over_the_lowest_form_eV": {"r²SCAN": 2.23}}, {"hop": 4, "between_forms": ["K", "K"], "atoms_that_move_A": [["Sc", 2.36]], "Sc_at_the_top": {"height_A": -1.15, "neighbours_A": {"Al": [2.63, 2.81, 3.1, 3.11, 3.15, 3.15], "Sc": [2.8], "Ti": [2.86, 3.12, 3.13]}, "next_atom_beyond_those_A": 3.5, "Voronoi_volume_A3": 20.7}, "top_over_its_two_ends_eV": {"r²SCAN": [0.22, 0.22]}, "top_over_the_lowest_form_eV": {"r²SCAN": 2.35}}], "lowest_route_along_[10-1]": {"hops_in_a_repeat": 9, "repeat_A": {"[10-1]": 2.89, "[-12-1]": 5.01}, "highest_hop": 4, "migration_barrier_eV": {"r²SCAN": 2.35, "PBEsol": 2.21, "RPBE": 2.08}}, "lowest_route_along_[-12-1]": {"hops_in_a_repeat": 9, "repeat_A": {"[10-1]": 2.89, "[-12-1]": 5.01}, "highest_hop": 4, "migration_barrier_eV": {"r²SCAN": 2.35, "PBEsol": 2.21, "RPBE": 2.08}}}], "result": {"in the perfect crystal": {"migration_barrier_eV": {"r²SCAN": 3.87, "PBEsol": 3.52, "RPBE": 3.23}}, "along [10-1]": {"migration_barrier_eV": {"r²SCAN": 2.35, "PBEsol": 2.21, "RPBE": 2.08}}, "along [-12-1]": {"migration_barrier_eV": {"r²SCAN": 2.35, "PBEsol": 2.21, "RPBE": 2.08}}, "segregation_energy_eV_negative_if_bound": {"r²SCAN": -0.04, "PBEsol": -0.03, "RPBE": 0.02}, "easiest_top_over_the_lowest_state_in_the_perfect_crystal_eV": {"r²SCAN": 2.31, "PBEsol": 2.19, "RPBE": 2.09}, "easiest_direction_less_the_perfect_crystal_eV": {"r²SCAN": -1.53, "PBEsol": -1.31, "RPBE": -1.16}, "agreement": "The methods agree on the sign. In r²SCAN, PBEsol and RPBE the migration barrier is lower along the interface. They span 0.37 eV, or 24% of the largest.", "with_the_segregation_energy_counted": {"about": "That difference plus the segregation energy is the change in the activation energy of the flux that this defect carries, while it's dilute and in equilibrium with the perfect crystal. A strongly bound one soon fills its sites, and then gains less. Another defect may carry more.", "easiest_direction_less_the_perfect_crystal_eV": {"r²SCAN": -1.56, "PBEsol": -1.34, "RPBE": -1.14}, "agreement": "The methods agree on the sign. In r²SCAN, PBEsol and RPBE that flux has a lower activation energy along the interface. They span 0.42 eV, or 27% of the largest."}, "log10_rates": {"about": "The common logarithm of (kT/h) exp(−E/kT), per second, with that migration barrier as E. The prefactor is assumed, and entropies and correlation are left out, so it may be off by a few powers of ten. It's for a defect that is already there.", "at_100_C": {"easiest direction": {"r²SCAN": -18.8, "PBEsol": -17.0, "RPBE": -15.2, "spread": 3.6}, "perfect crystal": {"r²SCAN": -39.4, "PBEsol": -34.7, "RPBE": -30.7, "spread": 8.7}}, "at_400_C": {"easiest direction": {"r²SCAN": -4.4, "PBEsol": -3.4, "RPBE": -2.4, "spread": 2.0}, "perfect crystal": {"r²SCAN": -15.8, "PBEsol": -13.2, "RPBE": -11.0, "spread": 4.8}}}}, "structures": {"of": "the Sc vacancy, at the interface, relaxed in r²SCAN", "cell_A": [[8.6688, 5.0049, 0.0], [-8.6688, 5.0049, 0.0], [-2.8896, 1.6683, 23.6332]], "interface_at_z_A": 11.82, "symbols": "Al Al Al Ti Ti Ti Ti Al Al Al Ti Ti Ti Ti Al Al Al Ti Ti Ti Ti Sc Sc Sc Al Al Al Al Al Al Al Al Al Al Al Al Al Al Al Ti Ti Ti Ti Ti Ti Ti Ti Ti Ti Ti Ti Al Al Al Al Al Al Al Al Al Al Al Al Al Al Al Ti Ti Ti Ti Ti Ti Ti Ti Ti Ti Ti Ti Al Al Al Al Al Al Al Al Al Al Al Al Al Al Al Ti Ti Ti Ti Ti Ti Ti Ti Ti Ti Ti Ti Sc Sc Sc Sc Sc Sc Sc Sc Sc Sc Sc Sc Sc Sc", "lowest_form_A": [[-2.85, 3.32, 22.36], [-4.34, 5.9, 22.36], [-0.05, 3.32, 22.36], [2.9, 1.69, 19.96], [-1.45, 4.17, 19.96], [-0.02, 1.69, 19.96], [1.44, 4.18, 20.17], [-5.74, 8.33, 22.36], [-7.23, 10.91, 22.36], [-2.94, 8.33, 22.36], [0.01, 6.69, 19.96], [-4.34, 9.17, 19.96], [-2.91, 6.69, 19.96], [-1.45, 9.19, 20.17], [0.04, 8.33, 22.36], [-1.45, 10.91, 22.36], [2.84, 8.33, 22.36], [5.79, 6.69, 19.96], [1.44, 9.17, 19.96], [2.87, 6.69, 19.96], [4.33, 9.19, 20.17], [-1.45, 5.85, 22.47], [-4.34, 10.86, 22.47], [1.44, 10.86, 22.47], [-0.02, 5.03, 1.13], [1.44, 2.49, 1.13], [-2.88, 5.03, 1.13], [2.89, 3.35, 3.53], [4.33, 0.85, 3.53], [-0.01, 3.35, 3.53], [-0.01, 1.68, 5.91], [-1.45, 4.18, 5.88], [2.89, 1.68, 5.91], [0.01, 4.98, 8.28], [1.44, 2.48, 8.37], [-2.93, 5.03, 8.28], [2.84, 3.28, 10.65], [4.26, 0.84, 10.65], [0.04, 3.29, 10.65], [0.0, 4.97, 13.04], [-1.51, 2.55, 12.86], [-2.94, 5.04, 13.05], [1.44, 2.53, 13.01], [2.92, 1.7, 15.21], [-1.46, 4.16, 15.27], [-0.03, 1.7, 15.21], [1.44, 4.17, 15.37], [0.02, 5.0, 17.74], [-1.44, 2.51, 17.63], [-2.92, 5.0, 17.74], [1.44, 2.54, 17.74], [-2.91, 10.03, 1.13], [-1.45, 7.5, 1.13], [-5.77, 10.03, 1.13], [-0.0, 8.35, 3.53], [1.44, 5.85, 3.52], [-2.9, 8.35, 3.52], [-2.89, 6.69, 5.88], [-4.34, 9.18, 5.88], [0.0, 6.68, 5.88], [-2.85, 10.03, 8.28], [-1.42, 7.55, 8.28], [-5.79, 9.98, 8.28], [0.03, 8.42, 10.65], [1.44, 5.74, 10.67], [-2.8, 8.41, 10.67], [-2.85, 10.04, 13.05], [-4.27, 7.56, 12.86], [-5.78, 9.97, 13.04], [-1.41, 7.55, 13.04], [0.02, 6.69, 15.27], [-4.32, 9.17, 15.27], [-2.9, 6.71, 15.27], [-1.43, 9.2, 15.37], [-2.87, 10.0, 17.74], [-4.35, 7.51, 17.63], [-5.81, 10.01, 17.74], [-1.45, 7.55, 17.74], [2.87, 10.03, 1.13], [4.33, 7.5, 1.13], [0.01, 10.03, 1.13], [5.78, 8.35, 3.52], [7.22, 5.85, 3.53], [2.88, 8.35, 3.53], [2.88, 6.68, 5.88], [1.44, 9.18, 5.91], [5.78, 6.69, 5.88], [2.85, 10.04, 8.38], [4.31, 7.55, 8.28], [0.03, 10.04, 8.38], [5.68, 8.41, 10.67], [7.3, 5.85, 10.65], [2.85, 8.42, 10.65], [2.9, 10.01, 13.01], [1.44, 7.44, 12.86], [-0.02, 10.01, 13.01], [4.29, 7.55, 13.04], [5.79, 6.71, 15.27], [1.44, 9.15, 15.21], [2.86, 6.68, 15.27], [4.32, 9.2, 15.37], [2.91, 10.01, 17.74], [1.44, 7.52, 17.63], [-0.03, 10.01, 17.74], [4.33, 7.55, 17.74], [-1.45, 2.51, 1.15], [1.44, 0.84, 3.52], [1.44, 4.18, 5.91], [-1.48, 2.54, 8.23], [-4.34, 7.52, 1.15], [-1.45, 5.85, 3.5], [-1.44, 9.19, 5.91], [-4.3, 7.54, 8.23], [-1.45, 5.85, 10.56], [1.44, 7.52, 1.15], [4.33, 5.85, 3.5], [4.33, 9.19, 5.91], [1.44, 7.48, 8.23], [4.33, 5.85, 10.56]], "top_of_the_easiest_route_A": [[-2.85, 3.32, 22.36], [-4.34, 5.9, 22.36], [-0.05, 3.32, 22.36], [2.9, 1.69, 19.96], [-1.45, 4.17, 19.96], [-0.02, 1.69, 19.96], [1.44, 4.18, 20.17], [-5.74, 8.33, 22.36], [-7.23, 10.91, 22.36], [-2.94, 8.33, 22.36], [0.01, 6.69, 19.96], [-4.34, 9.17, 19.96], [-2.91, 6.69, 19.96], [-1.45, 9.19, 20.17], [0.04, 8.33, 22.36], [-1.45, 10.91, 22.36], [2.84, 8.33, 22.36], [5.79, 6.69, 19.96], [1.44, 9.17, 19.96], [2.87, 6.69, 19.96], [4.33, 9.19, 20.17], [-1.45, 5.85, 22.47], [-4.34, 10.86, 22.47], [1.44, 10.86, 22.47], [-0.02, 5.02, 1.14], [1.44, 2.49, 1.13], [-2.88, 5.03, 1.14], [2.88, 3.35, 3.52], [4.33, 0.86, 3.54], [-0.01, 3.34, 3.54], [0.0, 1.68, 5.94], [-1.44, 4.17, 5.94], [2.9, 1.68, 5.94], [-0.04, 5.03, 8.35], [1.43, 2.49, 8.37], [-2.88, 5.04, 8.36], [2.76, 3.29, 10.65], [4.08, 0.85, 10.62], [-0.14, 3.58, 10.62], [-0.08, 5.07, 12.92], [-1.47, 2.31, 12.68], [-2.99, 5.07, 12.97], [1.34, 2.57, 12.98], [2.91, 1.7, 15.13], [-1.46, 4.14, 15.13], [-0.05, 1.67, 15.23], [1.4, 4.23, 15.33], [0.01, 4.99, 17.73], [-1.43, 2.53, 17.61], [-2.91, 4.99, 17.71], [1.46, 2.54, 17.71], [-2.91, 10.03, 1.13], [-1.45, 7.5, 1.13], [-5.77, 10.03, 1.13], [-0.0, 8.35, 3.53], [1.44, 5.85, 3.52], [-2.89, 8.35, 3.54], [-2.88, 6.68, 5.94], [-4.35, 9.17, 5.88], [0.0, 6.68, 5.9], [-3.03, 10.1, 8.14], [-1.95, 6.33, 10.73], [-5.86, 9.98, 8.29], [0.31, 8.18, 10.76], [1.42, 5.78, 10.66], [0.05, 9.97, 8.35], [-2.92, 10.03, 13.31], [-4.17, 7.63, 12.68], [-5.8, 9.94, 13.0], [-1.39, 7.57, 13.05], [0.01, 6.68, 15.26], [-4.42, 9.12, 15.32], [-2.91, 6.73, 15.22], [-1.41, 9.16, 15.44], [-2.88, 10.01, 17.76], [-4.34, 7.49, 17.61], [-5.83, 10.01, 17.75], [-1.46, 7.55, 17.75], [2.87, 10.03, 1.14], [4.33, 7.5, 1.13], [0.01, 10.03, 1.14], [5.78, 8.36, 3.52], [7.22, 5.85, 3.54], [2.88, 8.35, 3.52], [2.9, 6.68, 5.87], [1.45, 9.19, 5.9], [5.79, 6.7, 5.88], [2.86, 10.05, 8.35], [4.33, 7.61, 8.29], [0.75, 1.05, 10.73], [5.76, 8.48, 10.65], [-1.38, 7.5, 8.35], [2.94, 8.41, 10.65], [2.8, 10.06, 12.92], [1.63, 7.41, 13.0], [-0.02, 9.94, 13.05], [4.39, 7.57, 13.0], [5.8, 6.79, 15.32], [1.46, 9.18, 15.26], [2.98, 6.63, 15.31], [4.27, 9.2, 15.33], [2.91, 10.02, 17.73], [1.44, 7.52, 17.63], [-0.04, 10.01, 17.75], [4.32, 7.56, 17.75], [-1.45, 2.51, 1.16], [1.45, 0.85, 3.54], [1.43, 4.18, 5.9], [-1.48, 2.44, 8.31], [-4.34, 7.52, 1.16], [-1.45, 5.84, 3.54], [-1.44, 9.18, 5.93], [-4.28, 7.58, 8.31], [-1.98, 9.48, 10.66], [1.44, 7.52, 1.15], [4.33, 5.85, 3.5], [4.33, 9.2, 5.9], [1.51, 7.48, 8.19], [4.27, 5.88, 10.55]]}, "run_times": ["search for forms and paths on the learned potential PET-MAD (119 atoms): 5,774 s on 16 vCPUs (AMD EPYC).", "r²SCAN relaxations of forms, paths and saddles in the DFT code, 42 runs (107 to 119 atoms): 111 to 897 s each on 8 vCPUs (AMD EPYC, Intel Xeon).", "search for forms and paths on the learned potential PET-MAD, 16 runs (107 to 119 atoms): 2 to 816 s each on 8 vCPUs (AMD EPYC, Intel Xeon).", "r²SCAN single point, with a search for lower electronic states, in the DFT code, 29 runs (107 to 120 atoms): 201 to 4,521 s each on 8 vCPUs (AMD EPYC, Intel Xeon).", "PBEsol stresses of the perfect crystal, for its lattice, in the DFT code (4 atoms): 5 s on 16 vCPUs (AMD EPYC).", "PBEsol single point, with a search for lower electronic states, in the DFT code, 6 runs (107 to 120 atoms): 110 to 432 s each on 8 vCPUs (AMD EPYC).", "RPBE stresses of the perfect crystal, for its lattice, in the DFT code (4 atoms): 5 s on 16 vCPUs (AMD EPYC).", "RPBE single point, with a search for lower electronic states, in the DFT code, 6 runs (107 to 120 atoms): 69 to 503 s each on 8 vCPUs (AMD EPYC, Intel Xeon)."]}